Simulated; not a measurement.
{"series": "Local modes of B_Si in orthorhombic Si₂N₂O, by charge", "what_changes": "the charge", "about": "These values are gathered from the members' own records, and the series may have further members that aren't given here. A pair of members is compared in the methods that have both. The methods disagree on it if two put it in opposite orders, each by more than any stated margin, and it's otherwise too close to tell if one is within that margin. Signs are counted likewise. A percentage is null where the mean size is within the margin. Agreement between methods doesn't show that they're right.", "quantities": [{"quantity": "the harmonic wavenumber of the highest local vibrational mode of the defect's light atoms and their neighbours, in cm⁻¹", "methods_and_checks": ["Plane-wave PAW DFT in VASP, by finite displacements, in cells of 64 to 224 sites. Each method relaxes the defect itself, on one fixed lattice. A mode counts as local only outside the host's phonon bands, so a defect with none may still vibrate faster than one whose mode lies in a gap between them. Another method's value is for the mode that is highest in r²SCAN, though it may not be that method's own highest. It's r²SCAN's value times their ratio, which may be from a smaller cell or fewer k-points. A small v is a vacancy. For modes of heavier atoms, r²SCAN passed a check against 45 measured lines in semiconductors, with none in an oxide. It found no mode for one. Its harmonic values of the rest were 2.0% off on average and 9% at worst, and its changes between defects in one host were 8% off, with the right sign in 269 of the 270 that were over 3%. HSE06 was about 2% off, and PBEsol and RPBE 3 to 4% too low."], "members": [{"member": "-1", "note": "In r²SCAN it lies in the gap between the host's phonon bands, from 768 to 890 cm⁻¹. It's mostly a motion of the atoms about the light ones.", "r²SCAN": 838.0, "HSE06": 853.0, "PBEsol": 844.0, "RPBE": 832.0}, {"member": "+1", "note": "In r²SCAN it lies in the gap between the host's phonon bands, from 768 to 890 cm⁻¹. The light atom with the largest share is B (19%), which is nearest to O at 1.44 Å and N at 1.58 Å.", "r²SCAN": 851.0}]}]}